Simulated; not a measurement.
{"formula": "Fr2MgZn3F12", "space_group": "R-3m", "property": "Bader charges", "method": {"name": "r²SCAN, with Bader's analysis of the density", "program": "our DFT code", "known_error": "In our tests on over 100 crystals, our DFT code's and VASP's mean charges of an element differed by 0.01 e in the median, and by about 0.3 e at most, in perchlorates, where our DFT code's match a calculation with all the electrons."}, "notes": ["Sites are numbered by element in the order of the structure's list, and are given only where an element's atoms differ by 0.05 e or more.", "A Bader charge is not an oxidation state: in a salt it's usually smaller, and in an alloy it also counts how the atoms share the space.", "Our own script averages the atoms' charges, and gives any maximum of the density on a bond between two like atoms of a non-metal or metalloid to those atoms.", "Electrons between the atoms, as in an electride, count as an atom's unless the density has a maximum there.", "The values leave out spin–orbit coupling.", "The remaining notes are on the crystal's structure and ground state.", "Nearly all the compounds of Fr from which the hull is built are copies of like elements' compounds, so a missing competing phase is likelier than usual.", "Without a U, r²SCAN can turn an insulating oxide or halide with moments into a metal.", "r²SCAN can give a metal moments that are too large, or that the real one lacks, and can choose the wrong order."], "structure": {"cell": {"a": 7.369, "c": 17.628}, "sites": [["Fr", "6c", 0, 0, 0.3742], ["Mg", "3a", 0, 0, 0], ["Zn", "9d", 0.5, 0, 0.5], ["F", "18h", 0.1277, 0.8723, 0.1881], ["F", "18h", 0.1299, 0.8701, 0.9387]], "relaxed_in": "r²SCAN", "starting_structure": "a guess, made by putting other elements into another crystal's structure, with its cell estimated from like compounds, by learned potentials and a fit to DFT's volumes"}, "values": {"mean_charges_e": {"Fr": 0.96, "Mg": 1.8, "Zn": 1.69, "F": -0.73}, "charges_of_unlike_sites_e": {"F1": -0.71, "F2": -0.76}, "mean_basin_volumes_Å3": {"Fr": 39.8, "Mg": 4.5, "Zn": 7.5, "F": 14.2}}, "ground_state": {"method": "r²SCAN", "program": "our DFT code", "energy_above_hull_meV_per_atom": 0, "magnetic_order": "ferromagnetic"}, "notes_on_the_results": {"notes": ["The remaining notes are on the crystal's structure and ground state.", "The ground state's Fermi level lies about 0.5 eV below a gap of about 5.8 eV, with 2 holes between them for every 18 atoms."]}, "run_times": {"this_property": ["Our DFT code, r²SCAN single point with Bader charges (18 atoms, 400 k-points, spin-polarised): 52 s on 16 vCPUs (Intel Xeon)."]}}